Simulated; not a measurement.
{"material": "amorphous C₆₅B₂₁N₁₄ at 2.482 g/cm³", "nominal_atomic_percent": {"B": 21.0, "C": 65.0, "N": 14.0}, "how_its_cells_were_made": "Learned potentials (NEPs) cooled 6 melts of about 103 atoms (starting temperature 4700 K) at 41 K/ps, at the stated density. Of several coolings of each, the amorphous one of lowest energy was annealed by the learned potential PET-MAD. The amorphous ones were 1 from NEP89. VASP, in r²SCAN+rVV10 without spin, then relaxed each glass's atoms at 0 K. Springs hindered gas molecules from forming while it was hot. The density is an input. So fast a quench leaves far more dangling bonds than a real film has, and the composition may really crystallise or unmix.", "no_result": "Its thermal conductivity was to be calculated by the theory of Allen and Feldman, in r²SCAN+rVV10 by our DFT code. Our mean needs 3 amorphous cells with a value, and it had 1.", "notes_on_the_results": {"remarks": ["5 of the 6 melts ended with crystallites or stacked layers, and are left out."]}, "run_times": ["r²SCAN+rVV10 relaxation, perturbation theory and Allen–Feldman sums in our DFT code (103 atoms): 366 s on 16 vCPUs (AMD EPYC)."]}